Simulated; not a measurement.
{"formula": "Ra4AcIr3O12", "space_group": "C2/m", "property": "effective masses", "method": {"name": "r²SCAN without spin–orbit coupling or phonons, as the bare bands' conductivity masses, averaged over each edge's carriers at 300 K", "program": "The DFT code and BoltzTraP2 26.3.1"}, "notes": ["A carrier's mass is the harmonic mean over directions.", "The distance to the next band is the least at one k-point, among the states within 0.1 eV of the edge.", "Spin–orbit coupling on its heavy atoms can change the masses markedly.", "The moments are held in their order, which a real crystal may have lost at 300 K. Another order, even of nearly the same energy, can halve or double a heavy mass.", "Values are capped at 50 mₑ. A heavier mass is only rough, and the interpolation's noise can make it far too light.", "Coordinates of k are in the reciprocal axes of the conventional cell.", "The remaining notes are on the crystal's structure and ground state.", "Nearly all the compounds of Ra from which the hull is built are copies of like elements' compounds, so a missing competing phase is likelier than usual.", "The ground state's two gaps alone don't show whether spin–orbit coupling has inverted the bands.", "The magnetic orders were compared without spin–orbit coupling, which is strong on Ir, and can change which is lowest.", "r²SCAN can choose the wrong magnetic order, or give one to a crystal that really has none."], "caution": "Some of these results are doubtful; see the notes after them.", "structure": {"cell": {"a": 10.406, "b": 6.101, "c": 10.823, "beta": 109.09}, "sites": [["Ra", "4i", 0.1303, 0, 0.3918], ["Ra", "4i", 0.2778, 0, 0.8347], ["Ac", "2a", 0, 0, 0], ["Ir", "2d", 0, 0.5, 0.5], ["Ir", "4i", 0.4205, 0, 0.2529], ["O", "4i", 0.2335, 0, 0.1442], ["O", "4i", 0.3857, 0, 0.6201], ["O", "8j", 0.038, 0.2693, 0.853], ["O", "8j", 0.1126, 0.2649, 0.622]], "relaxed_in": "r²SCAN", "starting_structure": "a guess, made by putting other elements into another crystal's structure, with its cell estimated from like compounds, by learned potentials and a fit to DFT's volumes"}, "values": {"electron_mass_mₑ": 2.7, "electron_masses_by_direction_mₑ": {"along a": 1.1, "along b": 4.3, "normal to the ab plane": "over 50"}, "electron_density_of_states_mass_mₑ": 5.6, "effective_density_of_conduction_states_at_300_K_per_cm3": 3.4e+20, "conduction_bottom_at": "near k = (0, 0.4, 0.47)", "distance_to_the_next_conduction_band_of_its_spin_eV": 0.63, "hole_mass_mₑ": 3.5, "hole_masses_by_direction_mₑ": {"along a": 1.8, "along b": 3.6, "normal to the ab plane": 29}, "hole_density_of_states_mass_mₑ": 6.1, "effective_density_of_valence_states_at_300_K_per_cm3": 3.8e+20, "valence_top_at": "near k = (0.01, 0.43, 0.03)", "distance_to_the_next_valence_band_of_its_spin_eV": 0.1}, "ground_state": {"method": "r²SCAN", "program": "dft", "energy_above_hull_meV_per_atom": 0, "magnetic_order": "antiferromagnetic"}, "notes_on_the_results": {"notes": ["Electrons, whose edge lies at a point near k = (0, 0.4, 0.47): 1.13 mₑ along a, 4.28 along b and 390 normal to the ab plane, with a harmonic mean of 2.67. Their density-of-states mass, with all bands and valleys, is 5.64 mₑ. At the edge's own wavevector, the next band of its spin lies 0.84 eV higher. Among the states within 0.1 eV of the edge, that vertical distance falls to about 0.63 eV.", "The valence band comes within 0.02 eV of its top at a point near k = (0, 0.4, 0.47) too.", "The gap of these bands, 0.14 eV, is well under HSE06's, 1.32, but HSE06 can overstate the gaps of such compounds, so either may be the nearer.", "The real crystal may be a metal, without these band edges.", "The remaining notes are on the crystal's structure and ground state.", "Without a U, the gap in r²SCAN of a compound with moments on an open d shell can be several times too narrow."], "on_the_method": {"known_error": "We have no test on magnets or on bands as narrow as its holes', whose masses depend strongly on the functional, and whose real carriers often hop as small polarons."}}, "run_times": {"this_property": ["r²SCAN single point with band energies, 6 runs (20 atoms, 108 k-points, spin-polarised): from 2.4 min (bands at 57 k-points) to 9.5 min (bands at 320 k-points) on 16 vCPUs (Intel Xeon), summing to 35 min.", "BoltzTraP2, band interpolation and Boltzmann transport (20 atoms, 10 bands, 516 irreducible k-points): 9 s on 4 vCPUs (AMD EPYC).", "Together these used 9.3 vCPU-hours."]}}